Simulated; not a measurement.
{"formula": "CaY4Si3O13", "space_group": "P6_3", "property": "phonon spectrum", "method": {"name": "harmonic phonons by finite displacements in r²SCAN", "program": "The DFT code for the forces and phonopy 4.13 for the interpolation, with our own scripts for the force constants and sums", "known_error": "In our tests of r²SCAN on insulators without moments, the highest optical frequency at Γ, without any longitudinal shift, was typically 1.3% from the measured one (91 crystals) and the entropy at 298 K 1.2% (62), with nine in ten within about 6 and 4%, but one soft polar mode was 30% too low."}, "notes": ["The force constants are from frozen waves at 4 distinct wavevectors, on a superlattice that is at least 13 Å across.", "The LO–TO splitting is from Born charges and ε∞ found by perturbation theory with r²SCAN.", "The sums over the modes are given whether or not the crystal survives to each temperature, and leave out anharmonicity and thermal expansion.", "An instability between the calculated wavevectors could be missed, as could a weak one to a uniform strain.", "The Debye temperature is that of a Debye spectrum with the same mean frequency, and can lie far from the usual one, which rests on the sound waves.", "The dispersion's lines are in the reciprocal axes of the conventional cell, and run from Γ up to the wave that doubles the primitive cell. A point with * is interpolated, which is least sure for the lowest branches, and can make a real mode imaginary. At ζ = 0 the longitudinal modes have their shift for that direction. Only the lowest and the highest modes are listed, and … stands for the rest.", "The remaining notes are on the crystal's structure and ground state.", "The gap in r²SCAN is typically 20 to 30% too narrow, by our tests."], "structure": {"cell": {"a": 9.346, "c": 6.79}, "sites": [["Ca", "2b", "1/3", "2/3", 0.0006], ["Y", "2b", "1/3", "2/3", 0.4972], ["Y", "6c", 0.0031, 0.7661, 0.2471], ["Si", "6c", 0.0273, 0.6288, 0.7493], ["O", "2a", 0, 0, 0.2445], ["O", "6c", 0.0893, 0.751, 0.558], ["O", "6c", 0.0914, 0.7547, 0.9364], ["O", "6c", 0.1255, 0.5261, 0.7402], ["O", "6c", 0.1705, 0.4865, 0.2561]], "relaxed_in": "r²SCAN", "starting_structure": "a guess, made by putting other elements into another crystal's structure, and relaxing or resizing it with learned potentials"}, "values": {"has_imaginary_modes": false, "highest_frequency_cm-1": 1050, "optical_frequencies_at_gamma_cm-1": [35, 35, 94, 94, 95, 95, 115, 119, 119, 120, 129, 129, 135, 135, 137, 142, 153, 153, 157, 162, 181, 181, 182, 183, 185, 185, 191, 193, 193, 209, 209, 213, 216, 220, 220, 224, 235, 235, 238, 238, 241, 246, 246, 252, 266, 267, 267, 268, 275, 275, 283, 283, 289, 289, 289, 292, 312, 319, 320, 320, 327, 334, 334, 336, 341, 389, 393, 393, 396, 396, 419, 419, 420, 429, 429, 443, 443, 465, 470, 470, 472, 489, 489, 496, 523, 523, 523, 523, 529, 530, 530, 535, 552, 552, 558, 561, 571, 591, 591, 870, 871, 876, 876, 882, 882, 892, 900, 900, 905, 905, 918, 932, 932, 940, 947, 948, 948, 973, 973, 984, 984, 1001, 1050], "frequencies_at_zone_boundary_cm-1": {"M": [44, 68, 68, 72, 84, 90, 96, 98, 112, 114, 116, 121, 128, 128, 129, 133, 138, 139, 143, 146, 147, 159, 161, 165, 166, 167, 174, 174, 176, 186, 189, 194, 203, 209, 212, 213, 218, 219, 223, 226, 240, 244, 247, 250, 256, 257, 259, 262, 265, 270, 271, 271, 278, 281, 297, 298, 305, 310, 313, 316, 323, 324, 327, 327, 334, 335, 338, 339, 384, 390, 395, 395, 405, 411, 415, 419, 425, 435, 439, 450, 463, 481, 489, 490, 490, 491, 496, 514, 519, 523, 525, 528, 531, 532, 543, 544, 551, 565, 569, 591, 594, 597, 869, 869, 875, 879, 883, 884, 894, 896, 898, 907, 911, 913, 932, 934, 939, 940, 955, 965, 974, 979, 988, 1012, 1031, 1045], "A": [74, 74, 75, 75, 90, 90, 110, 110, 117, 117, 120, 120, 132, 132, 138, 138, 148, 148, 149, 149, 164, 164, 168, 168, 168, 168, 179, 179, 193, 193, 197, 197, 198, 198, 219, 219, 227, 227, 227, 227, 240, 240, 244, 244, 244, 244, 250, 250, 269, 269, 278, 278, 282, 282, 283, 283, 285, 285, 302, 302, 323, 323, 329, 329, 330, 330, 336, 336, 398, 398, 401, 401, 424, 424, 428, 428, 431, 431, 456, 456, 459, 459, 461, 461, 504, 504, 505, 505, 520, 520, 521, 521, 526, 526, 558, 558, 568, 568, 570, 570, 575, 575, 870, 870, 877, 877, 878, 878, 910, 910, 912, 912, 931, 931, 940, 940, 944, 944, 966, 966, 974, 974, 979, 979, 1023, 1023], "L": [79, 79, 86, 86, 95, 95, 104, 104, 107, 107, 125, 125, 129, 129, 135, 135, 144, 144, 154, 154, 155, 155, 164, 164, 170, 170, 184, 184, 194, 194, 204, 204, 207, 207, 216, 216, 223, 223, 227, 227, 240, 240, 246, 246, 252, 252, 259, 259, 263, 263, 274, 274, 282, 282, 286, 286, 292, 292, 304, 304, 306, 306, 327, 327, 333, 333, 342, 342, 396, 396, 400, 400, 417, 417, 424, 424, 431, 431, 442, 442, 465, 465, 478, 478, 506, 506, 508, 508, 516, 516, 524, 524, 534, 534, 550, 550, 567, 567, 570, 570, 575, 575, 868, 868, 878, 878, 879, 879, 910, 910, 914, 914, 921, 921, 933, 933, 947, 947, 964, 964, 975, 975, 989, 989, 1024, 1024]}, "dispersion_cm-1": {"(ζ, 0, 0)": {"ζ = 0": [0, 0, 0, 35, 40, 94, 95, 95, 101, 115, 119, 119, 120, 129, 129, 135, 135, 137, 142, 153, 153, "…", 983, 984, 1001, 1031, 1050], "ζ = 1/4*": [29, 40, 52, 55, 69, 91, 96, 102, 104, 110, 114, 121, 122, 126, 131, "…", 977, 986, 1007, 1031, 1048], "ζ = 1/2": [44, 68, 68, 72, 84, 90, 96, 98, 112, 114, 116, 121, 128, 128, 129, "…", 979, 988, 1012, 1031, 1045]}, "(ζ, ζ, 0)": {"ζ = 0": [0, 0, 0, 35, 40, 94, 95, 95, 101, 115, 119, 119, 120, 129, 129, 135, 135, 137, 142, 153, 153, "…", 983, 984, 1001, 1031, 1050], "ζ = 1/3*": [49, 71, 80, 80, 85, 85, 94, 94, 99, 110, 118, 126, 126, 135, 135, 136, 138, 138, 148, 148, 152, 152, 163, "…", 963, 972, 985, 985, 1012, 1037, 1037], "ζ = 1/2": [44, 68, 68, 72, 84, 90, 96, 98, 112, 114, 116, 121, 128, 128, 129, "…", 979, 988, 1012, 1031, 1045]}, "(0, 0, ζ)": {"ζ = 0": [0, 0, 0, 35, 35, 94, 94, 95, 95, 115, 119, 119, 129, 129, 130, 135, 135, 137, 142, 153, 153, 159, 162, 181, 181, "…", 973, 973, 984, 984, 985, 1007, 1050], "ζ = 1/4*": [39, 42, 63, 78, 85, 93, 93, 96, 102, 115, 116, 122, 124, 133, 135, 140, "…", 979, 980, 983, 1011, 1041], "ζ = 1/2": [74, 74, 75, 75, 90, 90, 110, 110, 117, 117, 120, 120, 132, 132, 138, 138, 148, 148, 149, 149, 164, 164, 168, 168, 169, 169, 179, 179, 193, 193, "…", 944, 944, 966, 966, 974, 974, 979, 979, 1023, 1023]}}, "density_of_states": {"bin_width_cm-1": 100, "percent_of_modes": [5, 20, 20, 11, 11, 13, 0, 0, 5, 12, 2]}, "mean_frequency_cm-1": 422, "mean_frequency_by_element_cm-1": {"Ca": 214, "Y": 181, "Si": 604, "O": 469}, "debye_temperature_of_the_mean_frequency_K": 809, "widest_gap_cm-1": 271, "branch_groups": [{"branches": 68, "range_cm-1": [0, 366], "kinetic_energy_percent": {"O": 49, "Y": 34}}, {"branches": 34, "range_cm-1": [384, 597], "kinetic_energy_percent": {"O": 84, "Si": 14}}, {"branches": 6, "range_cm-1": [868, 884], "kinetic_energy_percent": {"O": 97}}, {"branches": 18, "range_cm-1": [892, 1050], "kinetic_energy_percent": {"O": 59, "Si": 41}}], "zero_point_energy_meV_per_atom": 78.4, "vibrational_free_energy_meV_per_atom": {"50 K": 78, "100 K": 77, "200 K": 69, "298 K": 54, "600 K": -26, "1000 K": -186}, "vibrational_entropy_J_per_K_mol_atoms": {"50 K": 1.0, "100 K": 4.3, "200 K": 11.6, "298 K": 17.9, "600 K": 32.1, "1000 K": 44.0}, "isochoric_heat_capacity_J_per_K_mol_atoms": {"50 K": 2.5, "100 K": 7.3, "200 K": 14.0, "298 K": 17.7, "600 K": 22.3, "1000 K": 23.9}, "isochoric_specific_heat_at_298_K_J_per_g_K": 0.54, "mean_on_site_force_constant_N_per_m": {"Ca": 130, "Y": 217, "Si": 772, "O": 276}, "rms_displacement_along_one_axis_at_298_K_Å": {"Ca": 0.089, "Y": 0.071, "Si": 0.064, "O": 0.093}, "rms_displacement_along_one_axis_at_0_K_Å": {"Ca": 0.049, "Y": 0.036, "Si": 0.04, "O": 0.058}, "rms_displacement_by_axis_at_298_K_Å": {"Ca": {"c": 0.064, "perpendicular to c": 0.099}, "Y": {"c": 0.063, "perpendicular to c": 0.075}, "Si": {"c": 0.066, "perpendicular to c": 0.064}, "O": {"c": 0.092, "perpendicular to c": 0.094}}}, "ground_state": {"method": "r²SCAN", "program": "dft", "energy_above_hull_meV_per_atom": 0, "magnetic_order": "none"}, "notes_on_the_results": {"notes": ["The optical frequencies at Γ are without the shift of the longitudinal modes, which takes none above the highest.", "The zone's boundary is listed only where a wave doubles the cell. The softest mode there has 59% of its kinetic energy on O and 30% on Y. O moves furthest."]}, "run_times": {"this_property": ["r²SCAN single point (42 atoms, 48 k-points): 52 s on 4 vCPUs (Intel Xeon).", "r²SCAN single point, 189 runs: from 17 s (42 atoms, 48 k-points) to 73 s (84 atoms, 24 k-points) on 16 vCPUs, summing to 2.1 h.", "r²SCAN DFPT permittivity and Born charges with their ground state (42 atoms, 36 k-points, further k-points of its own for the field's response): 30 s on 16 vCPUs (AMD EPYC).", "phonopy, phonon spectrum and thermal properties from given force constants (42 atoms): 11 s on 4 vCPUs (AMD EPYC).", "phonopy, phonon density of states from given force constants (42 atoms): 9 s on 4 vCPUs (Intel Xeon).", "phonopy, phonon dispersion from given force constants (42 atoms): 4 s on 4 vCPUs (Intel Xeon).", "Together these used 33 vCPU-hours."]}}